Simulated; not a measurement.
{"formula": "Ti5SiSb3", "space_group": "P6_3/mcm", "property": "plasma frequency and Fermi velocity", "method": {"name": "r²SCAN", "program": "The DFT code and BoltzTraP2 26.3.1", "known_error": "In our tests on 28 metals, its plasma frequencies missed the measured ones by 13% in the median and were mostly too high, most of all in the magnets Fe and FeSn, at 1.7 and 2.6 times the measured."}, "notes": ["BoltzTraP2 interpolated the bands from 884 irreducible k-points. The sums over the Fermi surface are at 300 K, without spin–orbit coupling. The plasma frequency is Drude's, unscreened. All electrons are taken to have one mean free path λ, which isn't calculated. Correlations that make electrons heavier are left out."], "structure": {"cell": {"a": 8.185, "c": 5.476}, "sites": [["Ti", "4d", "1/3", "2/3", 0], ["Ti", "6g", 0.2606, 0, 0.25], ["Si", "2b", 0, 0, 0], ["Sb", "6g", 0.6057, 0, 0.25]], "relaxed_in": "r²SCAN", "starting_structure": "a guess, made by putting other elements into another crystal's structure, and relaxing or resizing it with learned potentials"}, "values": {"plasma_frequency_eV": 2.1, "rms_fermi_velocity_1e5_m_per_s": 2.38, "resistivity_times_mean_free_path_1e-16_ohm_m2": 29.3, "lowest_plasma_frequency_eV": 1.83, "highest_plasma_frequency_eV": 2.57, "resistivity_times_mean_free_path_along_best_axis_1e-16_ohm_m2": 21.0, "resistivity_times_mean_free_path_along_worst_axis_1e-16_ohm_m2": 36.4}, "ground_state": {"method": "r²SCAN", "program": "dft", "energy_above_hull_meV_per_atom": 13, "magnetic_order": "none"}, "notes_on_the_results": {"notes": ["The plasma frequency is 1.83 eV in the ab plane and 2.57 along c, with a root mean square of 2.10. On their own k-mesh, these sums have 0.53 states per eV and atom at the Fermi level.", "The resistivity times λ is 36.4 × 10⁻¹⁶ Ω m² in the ab plane and 21.0 along c, with a harmonic mean of 29.3."]}, "run_times": {"this_property": ["r²SCAN single point with band energies, 9 runs (18 atoms, 175 k-points): from 10 s (bands at 35 k-points) to 90 s (bands at 884 k-points) on 16 vCPUs (AMD EPYC), summing to 5.3 min.", "BoltzTraP2, band interpolation and Boltzmann transport, 5 runs (18 atoms): from 3 s (10 bands, 35 irreducible k-points) to 13 s (11 bands, 884 irreducible k-points) on 4 vCPUs (AMD EPYC), summing to 28 s.", "Together these used 87 vCPU-minutes."]}}